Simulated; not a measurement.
{"property": "structure and energy of a dislocation's core", "host": "AlP", "host_structure": "zinc-blende", "dislocation": "perfect 60° dislocation", "burgers_vector": "1/2⟨110⟩, 3.87 Å long", "line": "⟨110⟩", "glide_plane": "{111}", "form": "Al core: glide set, with a 5/7 ring and a single period; P core: another bonding, which relaxed from the start 'glide set, with a 5/7 ring and its core atoms paired along the line' (rings as seen along the line)", "series": "The perfect 60° dislocation by host and by form, and the dislocations of AlP.", "cell": "A periodic cell of 288 atoms, 7.7 Å long along the line, has two straight dislocations of opposite sign. Each lies 19 Å from the nearest other, and the cell was strained to cancel its mean stress, except along the line. They were begun undissociated, and the cell is too small for widely split partials. The two cores are chemically unlike, and can carry opposite charges, which shifts each one's electrostatic potential.", "method": "Plane-wave PAW DFT, at 0 K, with no vibrations or spin–orbit coupling. Every run has a cutoff of 330 eV (the middle of its fade, and below the program's default for many elements) and Gaussian smearing of 0.01 eV. r²SCAN relaxed the structures, at its own lattice. The values in HSE06 and a dielectric-dependent r²SCAN hybrid (13.6% exact exchange, which is 1/ε∞ in r²SCAN) are single points on those. Each supercell's energy follows the DFT code's search for lower electronic states, magnetic ones included. Forces are under 0.005 eV/Å on a 1×1×2 k-mesh that is shifted by a quarter step. The final energies and bands are on Γ-centred meshes, of 1×1×6 in r²SCAN, and 1×1×4 in HSE06 and the dielectric-dependent r²SCAN hybrid.", "search": "Classical potentials, fitted to other crystals of this sort or to this one, relaxed 9527 starts from elasticity, some after heating. DFT relaxed 4 of their low or well-known forms. The learned potential PET-MAD then relaxed 320 random leaps from the lowest, and DFT relaxed 4 of its other forms. Only neutral, stoichiometric cells of this period were tried.", "definition": "Energies are for each Å of one dislocation, as the mean of the two. The excess is over the same atoms in the perfect crystal, and depends on this cell. The core's energy is that less the array's anisotropic elastic energy, such that a lone dipole of width d along x has 2 E_core + 2 K ln(d/b). So it depends on the choice of b as the core's radius. The excess volume is the cell's over the crystal's for the same atoms, at the crystal's length along the line. Forms are compared by the core's energy, with r²SCAN's elastic energies in every method.", "known_errors": "This kind of calculation missed its check against measurements. Only 4 of 11 HSE06 level depths were within a factor of 1.5 (median error 61%), and those of partials in CdTe, ZnSe and GaN, which charge each other in these cells, were 680–850% too deep. r²SCAN matched 9 of 11 imaged forms, no better than guessing, missing AlN's edge and GaN's mixed core. Two spacings in CdTe were 1% and 11% too wide. Energies and bond lengths are unchecked. For the lowest forms of 12 partials and Lomer dislocations, a cell with 1.8 times the atoms changed the core's energy by 0.005 eV/Å (2%) on average, and the array's HSE06 gap by 0.05 eV (5%). Split and metallic cores can change several times as much. In 19 random cases, twice as many leaps from another seed found a lower form twice, by up to 0.015 eV/Å (4%), and once missed the first search's, by 0.07 eV/Å (12%). In 58 tests of r²SCAN, PBEsol and RPBE on small cells, these settings gave forces within 0.5% of those at 600 eV with the default cores.", "excess_energy_eV_per_ang": {"r²SCAN": 1.181, "HSE06": 1.161, "dielectric-dependent r²SCAN hybrid": 1.209}, "in_r²SCAN": {"core_energy_eV_per_ang": 0.497, "elastic_energy_eV_per_ang": 0.684, "prefactor_K_eV_per_ang": 0.482, "excess_volume_ang3_per_ang": 0.4, "crystal": {"lattice_ang": {"a": 5.478}, "stiffness_GPa": {"C11": 137, "C12": 67, "C44": 67}}}, "forms": {"energy_over_r²SCAN's_lowest_form_eV_per_ang": {"glide set, with a 5/7 ring and a single period (rings as seen along the line)": {"r²SCAN": 0.0, "HSE06": 0.0, "dielectric-dependent r²SCAN hybrid": 0.0}, "Al core: glide set, with a 5/7 ring and a single period; P core: another bonding, which relaxed from the start 'glide set, with a 5/7 ring and its core atoms paired along the line' (rings as seen along the line)": {"r²SCAN": 0.035, "HSE06": 0.033, "dielectric-dependent r²SCAN hybrid": 0.037}, "shuffle set, with a fivefold column": {"r²SCAN": 0.133, "HSE06": 0.136, "dielectric-dependent r²SCAN hybrid": 0.14}}}, "Kohn_Sham_levels": {"about": "In eV above the perfect crystal's valence edge, as the potential at the atoms farthest from the cores places it, and at the mesh's k-points. Each lowest_empty_level includes any fall that r²SCAN finds on a mesh with 3×3 points across the line, which catches valleys away from Γ. They include the shifts from the array's strain. Where has_gap is false, bands overlap or are partly filled. bands has up to four filled and four empty ones that reach into the gap (in a magnetic cell each is one spin's), each as its lowest and highest level, its filling, and at its end nearest mid-gap its shares within 2.3 bonds of the Al core and the P core (where an even spread gives 0.12).", "r²SCAN": {"crystal's_gap": 1.92, "highest_filled_level": 0.9, "lowest_empty_level": 1.49, "has_gap": true}, "HSE06": {"crystal's_gap": 2.28, "highest_filled_level": 0.91, "lowest_empty_level": 1.86, "has_gap": true, "bands": [[-0.02, 0.14, 1.0, 0.35], [0.03, 0.25, 1.0, 0.27], [0.32, 1.0, 0.03, 0.55], [0.56, 0.91, 1.0, 0.0, 0.9], [1.86, 2.68, 0.0, 0.81, 0.0], [2.11, 2.69, 0.0, 0.27, 0.05], [2.13, 2.78, 0.0, 0.14, 0.07]]}, "dielectric-dependent r²SCAN hybrid": {"crystal's_gap": 2.58, "highest_filled_level": 0.95, "lowest_empty_level": 2.13, "has_gap": true}}, "structure_in_r²SCAN": {"about": "z is along the line, and y normal to {111}. The atoms nearest to a core are given as element, x, y and z in Å from its middle, and Löwdin charge in e (less the cell's mean). Atoms count as bonded within 1.2 times the crystal's bond, and like ones that share no unlike neighbour within 1.22 times their covalent radii's sum and 1.4 bonds (1.5 if both lack a neighbour). A core is named after the element of most of its oddly bonded atoms.", "cell_ang": [[18.23, -19.05, -0.83], [21.92, 19.05, 0.63], [0.0, 0.0, 7.75]], "Al core": {"period_ang": 3.87, "in_7.75_ang_of_line": {"rings_of_3_4_5_or_7_atoms": {"5": 2, "7": 6}, "atoms_without_their_four_usual_neighbours": {"Al bonded to 1 Al and 2 P": 2, "Al bonded to 1 Al and 3 P": 2}}, "shortest_and_longest_bonds_ang": {"Al–P": [2.29, 2.56], "Al–Al": [2.52, 2.52]}, "least_and_greatest_bond_angle_deg": [93, 141], "least_and_greatest_Voronoi_volume_percent_over_the_crystal's": [-6.5, 20.8], "electron's_potential_energy_around_it_over_the_far_atoms'_eV": -0.11, "atoms": ["Al -0.18 1.06 2.27 0.29", "Al -0.19 1.06 6.16 0.29", "P -2.10 -0.17 2.04 -0.38", "P -2.10 -0.17 5.92 -0.38", "Al 2.21 0.84 6.92 0.18", "Al 2.21 0.84 3.04 0.18", "Al -1.41 -2.48 2.39 0.39", "Al -1.42 -2.48 6.26 0.39", "P 3.07 -0.18 4.94 -0.37", "P 3.09 -0.18 1.07 -0.37", "P -0.07 -3.11 0.52 -0.39", "P -0.08 -3.11 4.39 -0.39", "P -0.48 3.19 5.29 -0.39", "P -0.48 3.19 1.42 -0.39", "Al -3.27 0.66 0.07 0.40", "Al -3.27 0.66 3.94 0.40", "Al 2.38 -2.49 4.69 0.40", "Al 2.39 -2.49 0.81 0.40", "P 2.71 3.13 7.08 -0.39", "P 2.72 3.13 3.21 -0.39", "Al -1.59 3.96 3.38 0.38", "Al -1.58 3.96 7.25 0.38", "Al 1.71 3.98 1.30 0.39", "Al 1.71 3.98 5.17 0.39"]}, "P core": {"period_ang": 7.75, "in_7.75_ang_of_line": {"rings_of_3_4_5_or_7_atoms": {"4": 1, "5": 3, "7": 6}, "atoms_without_their_four_usual_neighbours": {"Al bonded to 5 P": 1, "P bonded to 2 Al and 2 P": 1, "P bonded to 3 Al": 1, "P bonded to 3 Al and 1 P": 2}}, "shortest_and_longest_bonds_ang": {"Al–P": [2.26, 2.78], "P–P": [2.22, 2.26]}, "least_and_greatest_bond_angle_deg": [72, 146], "least_and_greatest_Voronoi_volume_percent_over_the_crystal's": [-9.5, 12.5], "electron's_potential_energy_around_it_over_the_far_atoms'_eV": 0.09, "atoms": ["P -0.81 -0.36 6.48 -0.46", "P 1.05 -0.34 0.93 -0.18", "P 1.02 -0.54 3.18 -0.03", "P -1.18 -0.33 2.97 -0.14", "Al -1.36 0.54 0.80 0.37", "Al -2.04 0.68 4.90 0.36", "Al 1.40 -2.62 0.44 0.38", "Al -1.61 -2.53 6.48 0.38", "Al 2.96 0.71 3.78 0.39", "Al 2.99 0.63 0.04 0.37", "Al 1.42 -2.71 4.14 0.37", "Al -1.69 -2.64 2.65 0.39", "P -1.14 2.96 1.11 -0.39", "P -1.24 2.99 4.99 -0.39", "P -0.73 -3.47 0.67 -0.39", "P -0.70 -3.53 4.53 -0.39", "P 2.46 2.95 7.26 -0.39", "Al 1.16 3.68 5.27 0.41", "P 2.45 3.01 3.39 -0.39", "Al 1.19 3.72 1.37 0.40", "P -4.06 -0.11 0.93 -0.42", "P 4.07 -0.12 5.79 -0.38", "P 2.45 -3.32 6.17 -0.38", "P 4.26 -0.12 1.96 -0.38", "P -4.32 -0.07 4.81 -0.39", "P 2.58 -3.50 2.27 -0.39", "Al -2.33 3.80 3.02 0.39", "Al -2.33 3.82 6.94 0.39"]}}, "run_times": ["r²SCAN relaxations of a clean dipole's atoms and cell, in the DFT code, 7 runs (288 atoms): 238 to 589 s each on 16 vCPUs (AMD EPYC).", "r²SCAN band edges of a clean dipole, in the DFT code, 2 runs (288 atoms): 32 to 49 s each on 16 vCPUs (AMD EPYC).", "r²SCAN band edges of a clean dipole, in the DFT code (288 atoms): 22 s on one H100.", "r²SCAN single point of a clean dipole, with a search for lower electronic states, in the DFT code (288 atoms): 282 s on 16 vCPUs (AMD EPYC).", "HSE06 single point of a clean dipole, with a search for lower electronic states, in the DFT code (288 atoms): 25 s on one H200.", "dielectric-dependent r²SCAN hybrid single point of a clean dipole, with a search for lower electronic states, in the DFT code (288 atoms): 43 s on one H100.", "a search for other forms of the cores, with the learned potential PET-MAD, 2 runs (288 atoms): 465 to 579 s each on 16 vCPUs (AMD EPYC).", "r²SCAN single point of the perfect supercell, with a search for lower electronic states, in the DFT code (288 atoms): 145 s on 16 vCPUs (AMD EPYC).", "HSE06 single point of the perfect supercell, with a search for lower electronic states, in the DFT code (288 atoms): 24 s on one H200.", "dielectric-dependent r²SCAN hybrid single point of the perfect supercell, with a search for lower electronic states, in the DFT code (288 atoms): 34 s on one H200."]}